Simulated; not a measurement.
{"series": "Diffusion of O along the Σ5 (210)[001] symmetric tilt boundary of metals", "what_changes": "the host", "about": "These values are gathered from the members' own records, and the series may have further members that aren't given here. A pair of members is compared in the methods that have both. The methods disagree on it if two put it in opposite orders, each by more than any stated margin, and it's otherwise too close to tell if one is within that margin. Signs are counted likewise. A percentage is null where the mean size is within the margin. Agreement between methods doesn't show that they're right.", "quantities": [{"quantity": "activation energy in the easiest direction, in eV", "methods_and_checks": ["r²SCAN forms and saddles in the DFT code, from a learned potential's search, with the other methods as single points on those structures, scaled to their own lattices. They're at 0 K, with one defect in a small periodic cell. Each activation energy counts from the lowest state in its own cell, so a boundary that binds the mover can have a higher one than the crystal and still carry more. H, B, C, N and O were made to travel only as interstitials. This sort missed its lab check, of activation energies in metals. Differences between guests in one metal were off by 0.41 eV, or 148% of their measured size. Differences between metals' self-diffusion were off by 0.50 eV, or 54% of their measured size. Most guests' measurements are of the triple product, which includes segregation, and were compared with the route's top over the guest in the perfect crystal. The median of three of our higher-energy boundaries stood for a polycrystal. Each was taken in its easiest direction, though a real polycrystal needs the harder ones too."], "members": [{"member": "Al (fcc)", "r²SCAN": 0.77, "PBEsol": 0.65, "RPBE": 0.63}, {"member": "Cu (fcc)", "r²SCAN": 0.34, "PBEsol": 0.36, "RPBE": 0.29}, {"member": "Nb (bcc)", "r²SCAN": 1.09, "PBEsol": 1.07, "RPBE": 0.95}, {"member": "Mo (bcc)", "r²SCAN": 0.82, "PBEsol": 0.78, "RPBE": 0.73}, {"member": "Rh (fcc)", "r²SCAN": 0.86, "PBEsol": 0.89, "RPBE": 0.66}, {"member": "Ag (fcc)", "r²SCAN": 0.22, "PBEsol": 0.25, "RPBE": 0.17}, {"member": "Ta (bcc)", "r²SCAN": 1.53, "PBEsol": 1.49, "RPBE": 1.29}, {"member": "W (bcc)", "r²SCAN": 1.0, "PBEsol": 0.89, "RPBE": 0.86}, {"member": "Ir (fcc)", "r²SCAN": 1.18, "PBEsol": 1.18, "RPBE": 1.02}, {"member": "Au (fcc)", "r²SCAN": 0.28, "PBEsol": 0.25, "RPBE": 0.26}], "agreement": {"margin": 0.05, "all methods": {"on_each_member's_sign": {"agree": 10, "disagree": 0}, "on_each_pair's_order": {"agree": 39, "disagree": 1, "too_close_to_tell": 5}}, "PBEsol against r²SCAN": {"on_each_member's_sign": {"agree": 10, "disagree": 0}, "on_each_pair's_order": {"agree": 41, "disagree": 0, "too_close_to_tell": 4}, "mean_difference": -0.028, "mean_absolute_difference_as_percent_of_the_mean_size": 5.4, "mean_absolute_difference_in_changes_between_members_as_percent_of_their_mean_size": 12.2}, "RPBE against r²SCAN": {"on_each_member's_sign": {"agree": 10, "disagree": 0}, "on_each_pair's_order": {"agree": 41, "disagree": 0, "too_close_to_tell": 4}, "mean_difference": -0.123, "mean_absolute_difference_as_percent_of_the_mean_size": 15.2, "mean_absolute_difference_in_changes_between_members_as_percent_of_their_mean_size": 16.5}}}, {"quantity": "segregation energy of the lowest state, in eV (negative where it's bound)", "methods_and_checks": ["r²SCAN forms and saddles in the DFT code, from a learned potential's search, with the other methods as single points on those structures, scaled to their own lattices. They're at 0 K, with one defect in a small periodic cell. Each activation energy counts from the lowest state in its own cell, so a boundary that binds the mover can have a higher one than the crystal and still carry more. H, B, C, N and O were made to travel only as interstitials. This sort missed its lab check, of activation energies in metals. Differences between guests in one metal were off by 0.41 eV, or 148% of their measured size. Differences between metals' self-diffusion were off by 0.50 eV, or 54% of their measured size. Most guests' measurements are of the triple product, which includes segregation, and were compared with the route's top over the guest in the perfect crystal. The median of three of our higher-energy boundaries stood for a polycrystal. Each was taken in its easiest direction, though a real polycrystal needs the harder ones too."], "members": [{"member": "Al (fcc)", "r²SCAN": -0.22, "PBEsol": -0.11, "RPBE": -0.13}, {"member": "Cu (fcc)", "r²SCAN": -1.14, "PBEsol": -1.17, "RPBE": -0.99}, {"member": "Nb (bcc)", "r²SCAN": -0.33, "PBEsol": -0.47, "RPBE": -0.38}, {"member": "Mo (bcc)", "note": "For O as an interstitial, in the perfect crystal: its path is nearly flat, and in r²SCAN, PBEsol and RPBE the point that the search took for its top lies under its lowest form, so the energies count from that point, and the barrier is the size of their difference.", "r²SCAN": -2.64, "PBEsol": -2.56, "RPBE": -2.42}, {"member": "Rh (fcc)", "r²SCAN": -1.49, "PBEsol": -1.65, "RPBE": -1.37}, {"member": "Ag (fcc)", "r²SCAN": -0.57, "PBEsol": -0.8, "RPBE": -0.47}, {"member": "Ta (bcc)", "r²SCAN": -0.63, "PBEsol": -0.7, "RPBE": -0.6}, {"member": "W (bcc)", "r²SCAN": -3.41, "PBEsol": -3.22, "RPBE": -3.11}, {"member": "Ir (fcc)", "r²SCAN": -1.36, "PBEsol": -1.55, "RPBE": -1.24}, {"member": "Au (fcc)", "r²SCAN": -0.54, "PBEsol": -0.69, "RPBE": -0.45}], "agreement": {"margin": 0.05, "all methods": {"on_each_member's_sign": {"agree": 10, "disagree": 0}, "on_each_pair's_order": {"agree": 42, "disagree": 1, "too_close_to_tell": 2}}, "PBEsol against r²SCAN": {"on_each_member's_sign": {"agree": 10, "disagree": 0}, "on_each_pair's_order": {"agree": 42, "disagree": 1, "too_close_to_tell": 2}, "mean_difference": -0.059, "mean_absolute_difference_as_percent_of_the_mean_size": 10.9, "mean_absolute_difference_in_changes_between_members_as_percent_of_their_mean_size": 14.3}, "RPBE against r²SCAN": {"on_each_member's_sign": {"agree": 10, "disagree": 0}, "on_each_pair's_order": {"agree": 44, "disagree": 0, "too_close_to_tell": 1}, "mean_difference": 0.117, "mean_absolute_difference_as_percent_of_the_mean_size": 10.3, "mean_absolute_difference_in_changes_between_members_as_percent_of_their_mean_size": 9.3}}}, {"quantity": "activation energy in the easiest direction less the perfect crystal's, in eV", "methods_and_checks": ["r²SCAN forms and saddles in the DFT code, from a learned potential's search, with the other methods as single points on those structures, scaled to their own lattices. They're at 0 K, with one defect in a small periodic cell. Each activation energy counts from the lowest state in its own cell, so a boundary that binds the mover can have a higher one than the crystal and still carry more. H, B, C, N and O were made to travel only as interstitials. This sort missed its lab check, of activation energies in metals. Differences between guests in one metal were off by 0.41 eV, or 148% of their measured size. Differences between metals' self-diffusion were off by 0.50 eV, or 54% of their measured size. Most guests' measurements are of the triple product, which includes segregation, and were compared with the route's top over the guest in the perfect crystal. The median of three of our higher-energy boundaries stood for a polycrystal. Each was taken in its easiest direction, though a real polycrystal needs the harder ones too."], "members": [{"member": "Al (fcc)", "r²SCAN": -0.47, "PBEsol": -0.39, "RPBE": -0.38}, {"member": "Cu (fcc)", "r²SCAN": -0.25, "PBEsol": -0.21, "RPBE": -0.17}, {"member": "Nb (bcc)", "r²SCAN": -0.01, "PBEsol": -0.01, "RPBE": 0.02}, {"member": "Mo (bcc)", "note": "For O as an interstitial, in the perfect crystal: its path is nearly flat, and in r²SCAN, PBEsol and RPBE the point that the search took for its top lies under its lowest form, so the energies count from that point, and the barrier is the size of their difference.", "r²SCAN": 0.8, "PBEsol": 0.71, "RPBE": 0.63}, {"member": "Rh (fcc)", "r²SCAN": -0.67, "PBEsol": -0.59, "RPBE": -0.67}, {"member": "Ag (fcc)", "r²SCAN": -0.25, "PBEsol": -0.22, "RPBE": -0.19}, {"member": "Ta (bcc)", "r²SCAN": 0.46, "PBEsol": 0.45, "RPBE": 0.4}, {"member": "W (bcc)", "r²SCAN": 0.83, "PBEsol": 0.69, "RPBE": 0.66}, {"member": "Ir (fcc)", "r²SCAN": -1.69, "PBEsol": -1.47, "RPBE": -1.61}, {"member": "Au (fcc)", "r²SCAN": -0.29, "PBEsol": -0.37, "RPBE": -0.3}], "agreement": {"margin": 0.05, "all methods": {"on_each_member's_sign": {"agree": 9, "disagree": 0, "too_close_to_tell": 1}, "on_each_pair's_order": {"agree": 40, "disagree": 0, "too_close_to_tell": 5}}, "PBEsol against r²SCAN": {"on_each_member's_sign": {"agree": 9, "disagree": 0, "too_close_to_tell": 1}, "on_each_pair's_order": {"agree": 40, "disagree": 0, "too_close_to_tell": 5}, "mean_difference": 0.013, "mean_absolute_difference_as_percent_of_the_mean_size": 13.5, "mean_absolute_difference_in_changes_between_members_as_percent_of_their_mean_size": 14.1}, "RPBE against r²SCAN": {"on_each_member's_sign": {"agree": 9, "disagree": 0, "too_close_to_tell": 1}, "on_each_pair's_order": {"agree": 41, "disagree": 0, "too_close_to_tell": 4}, "mean_difference": -0.007, "mean_absolute_difference_as_percent_of_the_mean_size": 13.1, "mean_absolute_difference_in_changes_between_members_as_percent_of_their_mean_size": 13.1}}}, {"quantity": "activation energy of that mover's dilute flux in the easiest direction less the perfect crystal's, in eV (with the segregation energy counted)", "methods_and_checks": ["r²SCAN forms and saddles in the DFT code, from a learned potential's search, with the other methods as single points on those structures, scaled to their own lattices. They're at 0 K, with one defect in a small periodic cell. Each activation energy counts from the lowest state in its own cell, so a boundary that binds the mover can have a higher one than the crystal and still carry more. H, B, C, N and O were made to travel only as interstitials. This sort missed its lab check, of activation energies in metals. Differences between guests in one metal were off by 0.41 eV, or 148% of their measured size. Differences between metals' self-diffusion were off by 0.50 eV, or 54% of their measured size. Most guests' measurements are of the triple product, which includes segregation, and were compared with the route's top over the guest in the perfect crystal. The median of three of our higher-energy boundaries stood for a polycrystal. Each was taken in its easiest direction, though a real polycrystal needs the harder ones too."], "members": [{"member": "Al (fcc)", "r²SCAN": -0.69, "PBEsol": -0.5, "RPBE": -0.51}, {"member": "Cu (fcc)", "r²SCAN": -1.39, "PBEsol": -1.39, "RPBE": -1.16}, {"member": "Nb (bcc)", "r²SCAN": -0.35, "PBEsol": -0.49, "RPBE": -0.35}, {"member": "Mo (bcc)", "note": "For O as an interstitial, in the perfect crystal: its path is nearly flat, and in r²SCAN, PBEsol and RPBE the point that the search took for its top lies under its lowest form, so the energies count from that point, and the barrier is the size of their difference.", "r²SCAN": -1.84, "PBEsol": -1.84, "RPBE": -1.79}, {"member": "Rh (fcc)", "r²SCAN": -2.16, "PBEsol": -2.24, "RPBE": -2.04}, {"member": "Ag (fcc)", "r²SCAN": -0.82, "PBEsol": -1.02, "RPBE": -0.66}, {"member": "Ta (bcc)", "r²SCAN": -0.17, "PBEsol": -0.25, "RPBE": -0.2}, {"member": "W (bcc)", "r²SCAN": -2.58, "PBEsol": -2.53, "RPBE": -2.45}, {"member": "Ir (fcc)", "r²SCAN": -3.05, "PBEsol": -3.03, "RPBE": -2.85}, {"member": "Au (fcc)", "r²SCAN": -0.83, "PBEsol": -1.06, "RPBE": -0.75}], "agreement": {"margin": 0.05, "all methods": {"on_each_member's_sign": {"agree": 10, "disagree": 0}, "on_each_pair's_order": {"agree": 43, "disagree": 0, "too_close_to_tell": 2}}, "PBEsol against r²SCAN": {"on_each_member's_sign": {"agree": 10, "disagree": 0}, "on_each_pair's_order": {"agree": 43, "disagree": 0, "too_close_to_tell": 2}, "mean_difference": -0.047, "mean_absolute_difference_as_percent_of_the_mean_size": 7.1, "mean_absolute_difference_in_changes_between_members_as_percent_of_their_mean_size": 12.7}, "RPBE against r²SCAN": {"on_each_member's_sign": {"agree": 10, "disagree": 0}, "on_each_pair's_order": {"agree": 44, "disagree": 0, "too_close_to_tell": 1}, "mean_difference": 0.112, "mean_absolute_difference_as_percent_of_the_mean_size": 8.5, "mean_absolute_difference_in_changes_between_members_as_percent_of_their_mean_size": 8.8}}}]}